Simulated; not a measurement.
{"formula": "MgHf4Pd15", "space_group": "P4/mmm", "property": "orbital make-up of the electronic states", "method": {"name": "r²SCAN, with Löwdin's projections of the states", "program": "our DFT code", "known_error": "In our tests on 61 crystals, our DFT code and VASP agreed within 0.05 eV on a centre and 1 point on a share nine times in ten, but another choice of orbitals often changes a share by 10 to 60% of itself, and typically moves a centre by 0.1 eV, or by 0.3 for an early metal's d and 0.7 for a metal's p."}, "notes": ["Our DFT code projects the states on free atoms' orbitals, made orthogonal by Löwdin's method, and our own script averages over energy, so counts and shares are approximate.", "A shell's centre is the mean energy of the middle 80% of its filled states, over all its element's atoms, and its marks are the means around their 10% and 90% points. Its count includes its share of the bonds, so a formally empty shell has one too.", "Energies are from the Fermi level, and states are counted down to −12 eV, or −17 for Hf 5d. A shell may have gaps between its marks, so its centre is a mean and needn't be a level. Weight in a distant band can pull a mark far out, and the centre too.", "Densities of states are of both spins, and are converged to about 5%, except beside narrow peaks and in dips. Those at the Fermi level are averaged over about 0.1 eV, so beside a steep edge they take in its tail.", "These states are calculated without spin–orbit coupling, which would split Hf 5d."], "caution": "Some of these results are doubtful; see the notes after them.", "structure": {"cell": {"a": 3.975, "c": 19.858}, "sites": [["Mg", "1a", 0, 0, 0], ["Hf", "2g", 0, 0, 0.1946], ["Hf", "2g", 0, 0, 0.3988], ["Pd", "1c", 0.5, 0.5, 0], ["Pd", "2e", 0, 0.5, 0.5], ["Pd", "2h", 0.5, 0.5, 0.2012], ["Pd", "2h", 0.5, 0.5, 0.4004], ["Pd", "4i", 0, 0.5, 0.1008], ["Pd", "4i", 0, 0.5, 0.3005]], "relaxed_in": "r²SCAN", "starting_structure": "a guess, made by putting other elements into another crystal's structure, and relaxing or resizing it with learned potentials"}, "values": {"filled_shells": {"Hf 5d": {"electrons_per_atom": 2.7, "centre_eV": -3.33, "lower_mark_eV": -5.4, "upper_mark_eV": -0.8}, "Pd 4d": {"electrons_per_atom": 9.3, "centre_eV": -3.13, "lower_mark_eV": -5.0, "upper_mark_eV": -1.2}}, "states_at_the_fermi_level_per_eV_per_atom": 0.21, "mean_states_per_eV_per_atom_in_ranges_from_the_fermi_level": {"−1.5 to 0 eV": 0.81, "−0.3 to 0 eV": 0.39, "0 to 0.3 eV": 0.15, "0 to 1.5 eV": 0.26}, "shares_at_the_fermi_level_percent": {"Pd 4d": 37, "Hf 5d": 24, "the rest": 40}, "states_at_the_fermi_level_per_eV_per_atom_of_its_element": {"Hf 5d": 0.25, "Pd 4d": 0.1}}, "ground_state": {"method": "r²SCAN", "program": "our DFT code", "energy_above_hull_meV_per_atom": 0, "magnetic_order": "none"}, "notes_on_the_results": {"notes": ["Within 1.5 eV of the Fermi level the density of states, per eV and atom and averaged over about 0.1 eV, is highest (1.27) at the upper end of that range. Within 1.5 eV of the Fermi level it is lowest (0.053) at +0.65 eV.", "The rest of the states lies in shells that aren't named, such as most elements' outer s, or in no orbital, as between the atoms. At the Fermi level it is so large that the named shells are a poor description. Most metals' empty p shells aren't projected on, so their neighbours' counts and shares take in part of that weight."]}, "run_times": {"this_property": ["Our DFT code, r²SCAN single point with density of states (20 atoms, 243 k-points, 1,156-point k-mesh for the density of states): 1.7 min on 16 vCPUs (Intel Xeon)."]}}